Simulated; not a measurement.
{"series": "Thermal ALD from Co2(CO)8 and SiH4 and then H2", "what_changes": "the film or its face", "about": "These values are gathered from the members' own records, and the series may have further members that aren't given here. A pair of members is compared in the methods that have both. The methods disagree on it if two put it in opposite orders, each by more than any stated margin, and it's otherwise too close to tell if one is within that margin. Signs are counted likewise. A percentage is null where the mean size is within the margin. Agreement between methods doesn't show that they're right.", "quantities": [{"quantity": "the lowest temperature at which the film grows, limited or not, in K", "methods_and_checks": ["Our own mean-field simulations of thermal ALD on one face of the film, every 25 °C from 50 to 650 °C, with rate constants from plane-wave DFT: rev-vdW-DF2's structures and vibrations, and each functional's single points. Doses are 10 Pa of the precursor for 2 s and 100 Pa of each co-reactant for 10 s. optB88-vdW is close kin to rev-vdW-DF2, and RPBE has no dispersion, which can give a molecule a false barrier to landing. The model has only the film's own surface and buries free carbon only where a quantity says so, so it can miss the decomposition that ends a real window. It assumes that by-products never return, so that an uphill cycle can run, that a dose of Si or B limits itself, and that just one layer of a compound film can react in a cycle, and mixes freely. It also assumes that H and a co-reactant's own species don't crowd the precursor's, though in DFT's layers they do. Many windows rest on that, so a note gives rev-vdW-DF2's value with shared crowding where it differs. Each cycle has its own list of steps, whose choice can change a carbon-bearing precursor's growth hundreds of times, and decide whether there is any. A full layer can jam, since a step's products need their whole size in it, which can give a false lack of growth. Growth can be very sensitive to those sizes: making one residue 7% smaller cut one cycle's a hundredfold, and giving fragments that differ only in H their own sizes, in place of one, moved some onsets by over 200 K, in several functionals alike. Growth counts as the film's where it's near its composition, the precursor doesn't go on depositing with its residues, and no one foreign solid stays favoured, with over one atom a nm² of its foreign elements on the face, through all the doses (in unlimited growth, the precursor's) of the last cycle, or of most of the last ones where they swing. One usually is after some dose, so a real film may be impure. Growth doesn't count as self-limited where a longer dose of the precursor, or of a co-reactant with Al or Zn, was found to raise the deposit steeply, to several layers. All four functionals put every checked deposition from a halide, a carbonyl or RuO4 too far uphill, by about half of its enthalpy's mean size, so a lack of growth, or etching, may be false even where they agree. This model missed our pass mark against published processes (70% of each outcome right, and temperatures within 50 K, better than guessing their median and 75% in order). So did an earlier version, whose cases guided its changes. It ran at its own doses, on flat faces, and is fitted to no case, but wasn't built blind to any. Growth counted, self-limited or not, at any temperature that the paper tried, unless one foreign solid stayed favoured. The figures are rev-vdW-DF2's. Its new cases are too few for a pass. Of 6 processes that grew the metal, it grew it in 3, but all of those are just old cases with one more dose. In 6 that grew an oxide or a nitride, it grew no metal, but nothing else either. For 7 precursors, its temperatures of decomposition were a mean 219 K from the published ones (42% of the absolute temperature; +162 K with its sign), or 120 K (23%; +40 K) if their carbon can become graphite, against 85 K for guessing their median. Many of the published ones are only upper bounds, and one is disputed. On the old cases, which are no test of the changes, it grew the metal in 19 of the 24 that did (RPBE in 4, and rev-vdW-DF2 in 2 if every adsorbate crowds every other), and wrongly in 3 of the 11 that didn't. It was off by 78 K (16%; +58 K) in 18 lowest reported temperatures of growth, against 47 K for guessing, and by 267 K (50%; +255 K) in 8 of decomposition, or 126 K (24%; +37 K) with graphite, against 86 K. Temperatures outside 50 to 650 °C count as those ends, and without graphite 9 of the 15 precursors didn't decompose below 650 °C. Most of the processes that grew the metal burn the ligands of Ru, Rh or Ir, and none confirms the model's growth from a chloride, or of a silicide or an aluminide. The model also missed our pass mark on published processes for Co, Cu, Ni, Pt, W and four nitrides, with no silicide or aluminide among them. They were listed beforehand, but the model was then changed after runs on closely related cycles, and a few weren't calculated. In rev-vdW-DF2 it grew the metal in 13 of 15 that did (7 if every adsorbate crowds every other, and 4 in RPBE), though two of those were only a Cu precursor's own decomposition. The count stayed at 13 until more of nitrogen's steps were added, which made it 14, but that came after these results had been seen, so the gain is no test. It grew the metal in just 2 of 12 more that had been set aside as poorer tests. It grew a conducting nitride in 2 of 10 that did, and only from 450 °C. Of 28 that gave an oxide, another nitride or nothing, it wrongly grew the conductor in 11 (4 with that crowding), and nothing in 14. With O₂ or O₃ as the only co-reactant, all 12 processes of Co, Cu, Ni and W really gave oxides, but it gave the metal in 7. It was off by a mean 122 K (23% of the absolute temperature; +89 K with its sign) in 11 lowest reported temperatures of growth, most of all on the nitrides, against 79 K for guessing their median. In 11 temperatures of decomposition, many only bounds and none on Cu or Ni, it was off by 264 K (51%; +264 K), or 135 K (26%; +84 K) with graphite, against 66 K. Those figures count as 650 °C the 2 that didn't grow below that, and the 7 that didn't decompose (1 with graphite)."], "members": [{"member": "CoSi(100)", "note": "None up to 923 K in rev-vdW-DF2, r²SCAN+rVV10, optB88-vdW and RPBE. Any metal from the precursor by itself grows at this compound face's rates, though it would soon cover the face, so such growth may be false. The precursor's carbon has no sink in the model's main runs, so any that stays shuts the face, and limits the growth by assumption. A lack of deposition by the precursor alone, or a window's upper end, is therefore no sign that it's stable. In the other limit, if its carbon can also become graphite with no barrier, which may be too easy, the precursor alone first goes on depositing at 125 °C in rev-vdW-DF2. Only bare C atoms and chains become graphite, so any other fragments can jam the face, and delay that by over 100 K."}, {"member": "CoSi₂(110)", "note": "None up to 923 K in rev-vdW-DF2, r²SCAN+rVV10 and optB88-vdW. With shared crowding, 373 K. The cycles already deposit from 323 K in rev-vdW-DF2 (solid SiO2), 323 K in r²SCAN+rVV10 (solid SiO2), 323 K in optB88-vdW (solid SiO2) and 348 K in RPBE (solid SiC), and only the favouring of that solid keeps this from counting. How much of it would form wasn't calculated. Any metal from the precursor by itself grows at this compound face's rates, though it would soon cover the face, so such growth may be false. The precursor's carbon has no sink in the model's main runs, so any that stays shuts the face, and limits the growth by assumption. A lack of deposition by the precursor alone, or a window's upper end, is therefore no sign that it's stable. In the other limit, if its carbon can also become graphite with no barrier, which may be too easy, the precursor alone first goes on depositing at 225 °C in rev-vdW-DF2. Only bare C atoms and chains become graphite, so any other fragments can jam the face, and delay that by over 100 K. Growth counts as self-limited at 200 °C in rev-vdW-DF2, though it's unlimited at a lower temperature. Only thresholds tell the two apart, so it may still rise in step with the dose. In rev-vdW-DF2 at 100 to 400 °C a dose converts or removes nearly all of the main solid in the one layer within reach, so with a deeper reach it might go on.", "RPBE": 398.0}, {"member": "CoSi₂(111)", "note": "None up to 923 K in rev-vdW-DF2, r²SCAN+rVV10 and optB88-vdW. The cycles already deposit from 523 K in rev-vdW-DF2 (solid SiO2), 448 K in r²SCAN+rVV10 (solid SiO2) and 523 K in optB88-vdW (solid SiC), and only the favouring of that solid keeps this from counting. How much of it would form wasn't calculated. Any metal from the precursor by itself grows at this compound face's rates, though it would soon cover the face, so such growth may be false. The precursor's carbon has no sink in the model's main runs, so any that stays shuts the face, and limits the growth by assumption. A lack of deposition by the precursor alone, or a window's upper end, is therefore no sign that it's stable. In the other limit, if its carbon can also become graphite with no barrier, which may be too easy, the precursor alone first goes on depositing at 275 °C in rev-vdW-DF2. Only bare C atoms and chains become graphite, so any other fragments can jam the face, and delay that by over 100 K. In rev-vdW-DF2 at 375 °C a dose converts or removes nearly all of the main solid in the one layer within reach, so with a deeper reach it might go on.", "RPBE": 523.0}]}, {"quantity": "the lowest temperature at which the precursor by itself goes on depositing its metal, or a carbide, nitride, oxide or phosphide of it, in K", "methods_and_checks": ["Our own mean-field simulations of thermal ALD on one face of the film, every 25 °C from 50 to 650 °C, with rate constants from plane-wave DFT: rev-vdW-DF2's structures and vibrations, and each functional's single points. Doses are 10 Pa of the precursor for 2 s and 100 Pa of each co-reactant for 10 s. optB88-vdW is close kin to rev-vdW-DF2, and RPBE has no dispersion, which can give a molecule a false barrier to landing. The model has only the film's own surface and buries free carbon only where a quantity says so, so it can miss the decomposition that ends a real window. It assumes that by-products never return, so that an uphill cycle can run, that a dose of Si or B limits itself, and that just one layer of a compound film can react in a cycle, and mixes freely. It also assumes that H and a co-reactant's own species don't crowd the precursor's, though in DFT's layers they do. Many windows rest on that, so a note gives rev-vdW-DF2's value with shared crowding where it differs. Each cycle has its own list of steps, whose choice can change a carbon-bearing precursor's growth hundreds of times, and decide whether there is any. A full layer can jam, since a step's products need their whole size in it, which can give a false lack of growth. Growth can be very sensitive to those sizes: making one residue 7% smaller cut one cycle's a hundredfold, and giving fragments that differ only in H their own sizes, in place of one, moved some onsets by over 200 K, in several functionals alike. Growth counts as the film's where it's near its composition, the precursor doesn't go on depositing with its residues, and no one foreign solid stays favoured, with over one atom a nm² of its foreign elements on the face, through all the doses (in unlimited growth, the precursor's) of the last cycle, or of most of the last ones where they swing. One usually is after some dose, so a real film may be impure. Growth doesn't count as self-limited where a longer dose of the precursor, or of a co-reactant with Al or Zn, was found to raise the deposit steeply, to several layers. All four functionals put every checked deposition from a halide, a carbonyl or RuO4 too far uphill, by about half of its enthalpy's mean size, so a lack of growth, or etching, may be false even where they agree. This model missed our pass mark against published processes (70% of each outcome right, and temperatures within 50 K, better than guessing their median and 75% in order). So did an earlier version, whose cases guided its changes. It ran at its own doses, on flat faces, and is fitted to no case, but wasn't built blind to any. Growth counted, self-limited or not, at any temperature that the paper tried, unless one foreign solid stayed favoured. The figures are rev-vdW-DF2's. Its new cases are too few for a pass. Of 6 processes that grew the metal, it grew it in 3, but all of those are just old cases with one more dose. In 6 that grew an oxide or a nitride, it grew no metal, but nothing else either. For 7 precursors, its temperatures of decomposition were a mean 219 K from the published ones (42% of the absolute temperature; +162 K with its sign), or 120 K (23%; +40 K) if their carbon can become graphite, against 85 K for guessing their median. Many of the published ones are only upper bounds, and one is disputed. On the old cases, which are no test of the changes, it grew the metal in 19 of the 24 that did (RPBE in 4, and rev-vdW-DF2 in 2 if every adsorbate crowds every other), and wrongly in 3 of the 11 that didn't. It was off by 78 K (16%; +58 K) in 18 lowest reported temperatures of growth, against 47 K for guessing, and by 267 K (50%; +255 K) in 8 of decomposition, or 126 K (24%; +37 K) with graphite, against 86 K. Temperatures outside 50 to 650 °C count as those ends, and without graphite 9 of the 15 precursors didn't decompose below 650 °C. Most of the processes that grew the metal burn the ligands of Ru, Rh or Ir, and none confirms the model's growth from a chloride, or of a silicide or an aluminide. The model also missed our pass mark on published processes for Co, Cu, Ni, Pt, W and four nitrides, with no silicide or aluminide among them. They were listed beforehand, but the model was then changed after runs on closely related cycles, and a few weren't calculated. In rev-vdW-DF2 it grew the metal in 13 of 15 that did (7 if every adsorbate crowds every other, and 4 in RPBE), though two of those were only a Cu precursor's own decomposition. The count stayed at 13 until more of nitrogen's steps were added, which made it 14, but that came after these results had been seen, so the gain is no test. It grew the metal in just 2 of 12 more that had been set aside as poorer tests. It grew a conducting nitride in 2 of 10 that did, and only from 450 °C. Of 28 that gave an oxide, another nitride or nothing, it wrongly grew the conductor in 11 (4 with that crowding), and nothing in 14. With O₂ or O₃ as the only co-reactant, all 12 processes of Co, Cu, Ni and W really gave oxides, but it gave the metal in 7. It was off by a mean 122 K (23% of the absolute temperature; +89 K with its sign) in 11 lowest reported temperatures of growth, most of all on the nitrides, against 79 K for guessing their median. In 11 temperatures of decomposition, many only bounds and none on Cu or Ni, it was off by 264 K (51%; +264 K), or 135 K (26%; +84 K) with graphite, against 66 K. Those figures count as 650 °C the 2 that didn't grow below that, and the 7 that didn't decompose (1 with graphite)."], "members": [{"member": "CoSi(100)", "note": "Perhaps lower in RPBE. Any metal from the precursor by itself grows at this compound face's rates, though it would soon cover the face, so such growth may be false. The precursor's carbon has no sink in the model's main runs, so any that stays shuts the face, and limits the growth by assumption. A lack of deposition by the precursor alone, or a window's upper end, is therefore no sign that it's stable. In the other limit, if its carbon can also become graphite with no barrier, which may be too easy, the precursor alone first goes on depositing at 125 °C in rev-vdW-DF2. Only bare C atoms and chains become graphite, so any other fragments can jam the face, and delay that by over 100 K.", "rev-vdW-DF2": 398.0, "r²SCAN+rVV10": 398.0, "optB88-vdW": 398.0, "RPBE": 323.0}, {"member": "CoSi₂(110)", "note": "With shared crowding, 473 K. Any metal from the precursor by itself grows at this compound face's rates, though it would soon cover the face, so such growth may be false. The precursor's carbon has no sink in the model's main runs, so any that stays shuts the face, and limits the growth by assumption. A lack of deposition by the precursor alone, or a window's upper end, is therefore no sign that it's stable. In the other limit, if its carbon can also become graphite with no barrier, which may be too easy, the precursor alone first goes on depositing at 225 °C in rev-vdW-DF2. Only bare C atoms and chains become graphite, so any other fragments can jam the face, and delay that by over 100 K.", "rev-vdW-DF2": 498.0, "r²SCAN+rVV10": 448.0, "optB88-vdW": 448.0, "RPBE": 648.0}, {"member": "CoSi₂(111)", "note": "Any metal from the precursor by itself grows at this compound face's rates, though it would soon cover the face, so such growth may be false. The precursor's carbon has no sink in the model's main runs, so any that stays shuts the face, and limits the growth by assumption. A lack of deposition by the precursor alone, or a window's upper end, is therefore no sign that it's stable. In the other limit, if its carbon can also become graphite with no barrier, which may be too easy, the precursor alone first goes on depositing at 275 °C in rev-vdW-DF2. Only bare C atoms and chains become graphite, so any other fragments can jam the face, and delay that by over 100 K.", "rev-vdW-DF2": 548.0, "r²SCAN+rVV10": 473.0, "optB88-vdW": 548.0, "RPBE": 548.0}], "agreement": {"margin": 25.0, "all methods but RPBE": {"on_each_member's_sign": {"agree": 3, "disagree": 0}, "on_each_pair's_order": {"agree": 2, "disagree": 0, "too_close_to_tell": 1}}, "all methods": {"on_each_member's_sign": {"agree": 3, "disagree": 0}, "on_each_pair's_order": {"agree": 2, "disagree": 1}}, "r²SCAN+rVV10 against rev-vdW-DF2": {"on_each_member's_sign": {"agree": 3, "disagree": 0}, "on_each_pair's_order": {"agree": 2, "disagree": 0, "too_close_to_tell": 1}, "mean_difference": -41.7, "mean_absolute_difference_as_percent_of_the_mean_size": 8.7, "mean_absolute_difference_in_changes_between_members_as_percent_of_their_mean_size": 50.0}, "optB88-vdW against rev-vdW-DF2": {"on_each_member's_sign": {"agree": 3, "disagree": 0}, "on_each_pair's_order": {"agree": 3, "disagree": 0}, "mean_difference": -16.7, "mean_absolute_difference_as_percent_of_the_mean_size": 3.5, "mean_absolute_difference_in_changes_between_members_as_percent_of_their_mean_size": 33.3}, "RPBE against rev-vdW-DF2": {"on_each_member's_sign": {"agree": 3, "disagree": 0}, "on_each_pair's_order": {"agree": 2, "disagree": 1}, "mean_difference": 25.0, "mean_absolute_difference_as_percent_of_the_mean_size": 15.6, "mean_absolute_difference_in_changes_between_members_as_percent_of_their_mean_size": 150.0}}}, {"quantity": "the lowest temperature at which the precursor by itself goes on depositing if its carbon can also become graphite with no barrier, in K", "methods_and_checks": ["Our own mean-field simulations of thermal ALD on one face of the film, every 25 °C from 50 to 650 °C, with rate constants from plane-wave DFT: rev-vdW-DF2's structures and vibrations, and each functional's single points. Doses are 10 Pa of the precursor for 2 s and 100 Pa of each co-reactant for 10 s. optB88-vdW is close kin to rev-vdW-DF2, and RPBE has no dispersion, which can give a molecule a false barrier to landing. The model has only the film's own surface and buries free carbon only where a quantity says so, so it can miss the decomposition that ends a real window. It assumes that by-products never return, so that an uphill cycle can run, that a dose of Si or B limits itself, and that just one layer of a compound film can react in a cycle, and mixes freely. It also assumes that H and a co-reactant's own species don't crowd the precursor's, though in DFT's layers they do. Many windows rest on that, so a note gives rev-vdW-DF2's value with shared crowding where it differs. Each cycle has its own list of steps, whose choice can change a carbon-bearing precursor's growth hundreds of times, and decide whether there is any. A full layer can jam, since a step's products need their whole size in it, which can give a false lack of growth. Growth can be very sensitive to those sizes: making one residue 7% smaller cut one cycle's a hundredfold, and giving fragments that differ only in H their own sizes, in place of one, moved some onsets by over 200 K, in several functionals alike. Growth counts as the film's where it's near its composition, the precursor doesn't go on depositing with its residues, and no one foreign solid stays favoured, with over one atom a nm² of its foreign elements on the face, through all the doses (in unlimited growth, the precursor's) of the last cycle, or of most of the last ones where they swing. One usually is after some dose, so a real film may be impure. Growth doesn't count as self-limited where a longer dose of the precursor, or of a co-reactant with Al or Zn, was found to raise the deposit steeply, to several layers. All four functionals put every checked deposition from a halide, a carbonyl or RuO4 too far uphill, by about half of its enthalpy's mean size, so a lack of growth, or etching, may be false even where they agree. This model missed our pass mark against published processes (70% of each outcome right, and temperatures within 50 K, better than guessing their median and 75% in order). So did an earlier version, whose cases guided its changes. It ran at its own doses, on flat faces, and is fitted to no case, but wasn't built blind to any. Growth counted, self-limited or not, at any temperature that the paper tried, unless one foreign solid stayed favoured. The figures are rev-vdW-DF2's. Its new cases are too few for a pass. Of 6 processes that grew the metal, it grew it in 3, but all of those are just old cases with one more dose. In 6 that grew an oxide or a nitride, it grew no metal, but nothing else either. For 7 precursors, its temperatures of decomposition were a mean 219 K from the published ones (42% of the absolute temperature; +162 K with its sign), or 120 K (23%; +40 K) if their carbon can become graphite, against 85 K for guessing their median. Many of the published ones are only upper bounds, and one is disputed. On the old cases, which are no test of the changes, it grew the metal in 19 of the 24 that did (RPBE in 4, and rev-vdW-DF2 in 2 if every adsorbate crowds every other), and wrongly in 3 of the 11 that didn't. It was off by 78 K (16%; +58 K) in 18 lowest reported temperatures of growth, against 47 K for guessing, and by 267 K (50%; +255 K) in 8 of decomposition, or 126 K (24%; +37 K) with graphite, against 86 K. Temperatures outside 50 to 650 °C count as those ends, and without graphite 9 of the 15 precursors didn't decompose below 650 °C. Most of the processes that grew the metal burn the ligands of Ru, Rh or Ir, and none confirms the model's growth from a chloride, or of a silicide or an aluminide. The model also missed our pass mark on published processes for Co, Cu, Ni, Pt, W and four nitrides, with no silicide or aluminide among them. They were listed beforehand, but the model was then changed after runs on closely related cycles, and a few weren't calculated. In rev-vdW-DF2 it grew the metal in 13 of 15 that did (7 if every adsorbate crowds every other, and 4 in RPBE), though two of those were only a Cu precursor's own decomposition. The count stayed at 13 until more of nitrogen's steps were added, which made it 14, but that came after these results had been seen, so the gain is no test. It grew the metal in just 2 of 12 more that had been set aside as poorer tests. It grew a conducting nitride in 2 of 10 that did, and only from 450 °C. Of 28 that gave an oxide, another nitride or nothing, it wrongly grew the conductor in 11 (4 with that crowding), and nothing in 14. With O₂ or O₃ as the only co-reactant, all 12 processes of Co, Cu, Ni and W really gave oxides, but it gave the metal in 7. It was off by a mean 122 K (23% of the absolute temperature; +89 K with its sign) in 11 lowest reported temperatures of growth, most of all on the nitrides, against 79 K for guessing their median. In 11 temperatures of decomposition, many only bounds and none on Cu or Ni, it was off by 264 K (51%; +264 K), or 135 K (26%; +84 K) with graphite, against 66 K. Those figures count as 650 °C the 2 that didn't grow below that, and the 7 that didn't decompose (1 with graphite)."], "members": [{"member": "CoSi(100)", "note": "Perhaps lower in RPBE. Any metal from the precursor by itself grows at this compound face's rates, though it would soon cover the face, so such growth may be false. The precursor's carbon has no sink in the model's main runs, so any that stays shuts the face, and limits the growth by assumption. A lack of deposition by the precursor alone, or a window's upper end, is therefore no sign that it's stable. In the other limit, if its carbon can also become graphite with no barrier, which may be too easy, the precursor alone first goes on depositing at 125 °C in rev-vdW-DF2. Only bare C atoms and chains become graphite, so any other fragments can jam the face, and delay that by over 100 K.", "rev-vdW-DF2": 398.0, "r²SCAN+rVV10": 398.0, "optB88-vdW": 398.0, "RPBE": 323.0}, {"member": "CoSi₂(110)", "note": "With shared crowding, 473 K. Any metal from the precursor by itself grows at this compound face's rates, though it would soon cover the face, so such growth may be false. The precursor's carbon has no sink in the model's main runs, so any that stays shuts the face, and limits the growth by assumption. A lack of deposition by the precursor alone, or a window's upper end, is therefore no sign that it's stable. In the other limit, if its carbon can also become graphite with no barrier, which may be too easy, the precursor alone first goes on depositing at 225 °C in rev-vdW-DF2. Only bare C atoms and chains become graphite, so any other fragments can jam the face, and delay that by over 100 K.", "rev-vdW-DF2": 498.0, "r²SCAN+rVV10": 448.0, "optB88-vdW": 448.0, "RPBE": 648.0}, {"member": "CoSi₂(111)", "note": "Any metal from the precursor by itself grows at this compound face's rates, though it would soon cover the face, so such growth may be false. The precursor's carbon has no sink in the model's main runs, so any that stays shuts the face, and limits the growth by assumption. A lack of deposition by the precursor alone, or a window's upper end, is therefore no sign that it's stable. In the other limit, if its carbon can also become graphite with no barrier, which may be too easy, the precursor alone first goes on depositing at 275 °C in rev-vdW-DF2. Only bare C atoms and chains become graphite, so any other fragments can jam the face, and delay that by over 100 K.", "rev-vdW-DF2": 548.0, "r²SCAN+rVV10": 473.0, "optB88-vdW": 548.0, "RPBE": 548.0}], "agreement": {"margin": 25.0, "all methods but RPBE": {"on_each_member's_sign": {"agree": 3, "disagree": 0}, "on_each_pair's_order": {"agree": 2, "disagree": 0, "too_close_to_tell": 1}}, "all methods": {"on_each_member's_sign": {"agree": 3, "disagree": 0}, "on_each_pair's_order": {"agree": 2, "disagree": 1}}, "r²SCAN+rVV10 against rev-vdW-DF2": {"on_each_member's_sign": {"agree": 3, "disagree": 0}, "on_each_pair's_order": {"agree": 2, "disagree": 0, "too_close_to_tell": 1}, "mean_difference": -41.7, "mean_absolute_difference_as_percent_of_the_mean_size": 8.7, "mean_absolute_difference_in_changes_between_members_as_percent_of_their_mean_size": 50.0}, "optB88-vdW against rev-vdW-DF2": {"on_each_member's_sign": {"agree": 3, "disagree": 0}, "on_each_pair's_order": {"agree": 3, "disagree": 0}, "mean_difference": -16.7, "mean_absolute_difference_as_percent_of_the_mean_size": 3.5, "mean_absolute_difference_in_changes_between_members_as_percent_of_their_mean_size": 33.3}, "RPBE against rev-vdW-DF2": {"on_each_member's_sign": {"agree": 3, "disagree": 0}, "on_each_pair's_order": {"agree": 2, "disagree": 1}, "mean_difference": 25.0, "mean_absolute_difference_as_percent_of_the_mean_size": 15.6, "mean_absolute_difference_in_changes_between_members_as_percent_of_their_mean_size": 150.0}}}, {"quantity": "the width of the film's window of self-limited growth up to 400 °C, in K (25 for each temperature in it)", "methods_and_checks": ["Our own mean-field simulations of thermal ALD on one face of the film, every 25 °C from 50 to 650 °C, with rate constants from plane-wave DFT: rev-vdW-DF2's structures and vibrations, and each functional's single points. Doses are 10 Pa of the precursor for 2 s and 100 Pa of each co-reactant for 10 s. optB88-vdW is close kin to rev-vdW-DF2, and RPBE has no dispersion, which can give a molecule a false barrier to landing. The model has only the film's own surface and buries free carbon only where a quantity says so, so it can miss the decomposition that ends a real window. It assumes that by-products never return, so that an uphill cycle can run, that a dose of Si or B limits itself, and that just one layer of a compound film can react in a cycle, and mixes freely. It also assumes that H and a co-reactant's own species don't crowd the precursor's, though in DFT's layers they do. Many windows rest on that, so a note gives rev-vdW-DF2's value with shared crowding where it differs. Each cycle has its own list of steps, whose choice can change a carbon-bearing precursor's growth hundreds of times, and decide whether there is any. A full layer can jam, since a step's products need their whole size in it, which can give a false lack of growth. Growth can be very sensitive to those sizes: making one residue 7% smaller cut one cycle's a hundredfold, and giving fragments that differ only in H their own sizes, in place of one, moved some onsets by over 200 K, in several functionals alike. Growth counts as the film's where it's near its composition, the precursor doesn't go on depositing with its residues, and no one foreign solid stays favoured, with over one atom a nm² of its foreign elements on the face, through all the doses (in unlimited growth, the precursor's) of the last cycle, or of most of the last ones where they swing. One usually is after some dose, so a real film may be impure. Growth doesn't count as self-limited where a longer dose of the precursor, or of a co-reactant with Al or Zn, was found to raise the deposit steeply, to several layers. All four functionals put every checked deposition from a halide, a carbonyl or RuO4 too far uphill, by about half of its enthalpy's mean size, so a lack of growth, or etching, may be false even where they agree. This model missed our pass mark against published processes (70% of each outcome right, and temperatures within 50 K, better than guessing their median and 75% in order). So did an earlier version, whose cases guided its changes. It ran at its own doses, on flat faces, and is fitted to no case, but wasn't built blind to any. Growth counted, self-limited or not, at any temperature that the paper tried, unless one foreign solid stayed favoured. The figures are rev-vdW-DF2's. Its new cases are too few for a pass. Of 6 processes that grew the metal, it grew it in 3, but all of those are just old cases with one more dose. In 6 that grew an oxide or a nitride, it grew no metal, but nothing else either. For 7 precursors, its temperatures of decomposition were a mean 219 K from the published ones (42% of the absolute temperature; +162 K with its sign), or 120 K (23%; +40 K) if their carbon can become graphite, against 85 K for guessing their median. Many of the published ones are only upper bounds, and one is disputed. On the old cases, which are no test of the changes, it grew the metal in 19 of the 24 that did (RPBE in 4, and rev-vdW-DF2 in 2 if every adsorbate crowds every other), and wrongly in 3 of the 11 that didn't. It was off by 78 K (16%; +58 K) in 18 lowest reported temperatures of growth, against 47 K for guessing, and by 267 K (50%; +255 K) in 8 of decomposition, or 126 K (24%; +37 K) with graphite, against 86 K. Temperatures outside 50 to 650 °C count as those ends, and without graphite 9 of the 15 precursors didn't decompose below 650 °C. Most of the processes that grew the metal burn the ligands of Ru, Rh or Ir, and none confirms the model's growth from a chloride, or of a silicide or an aluminide. The model also missed our pass mark on published processes for Co, Cu, Ni, Pt, W and four nitrides, with no silicide or aluminide among them. They were listed beforehand, but the model was then changed after runs on closely related cycles, and a few weren't calculated. In rev-vdW-DF2 it grew the metal in 13 of 15 that did (7 if every adsorbate crowds every other, and 4 in RPBE), though two of those were only a Cu precursor's own decomposition. The count stayed at 13 until more of nitrogen's steps were added, which made it 14, but that came after these results had been seen, so the gain is no test. It grew the metal in just 2 of 12 more that had been set aside as poorer tests. It grew a conducting nitride in 2 of 10 that did, and only from 450 °C. Of 28 that gave an oxide, another nitride or nothing, it wrongly grew the conductor in 11 (4 with that crowding), and nothing in 14. With O₂ or O₃ as the only co-reactant, all 12 processes of Co, Cu, Ni and W really gave oxides, but it gave the metal in 7. It was off by a mean 122 K (23% of the absolute temperature; +89 K with its sign) in 11 lowest reported temperatures of growth, most of all on the nitrides, against 79 K for guessing their median. In 11 temperatures of decomposition, many only bounds and none on Cu or Ni, it was off by 264 K (51%; +264 K), or 135 K (26%; +84 K) with graphite, against 66 K. Those figures count as 650 °C the 2 that didn't grow below that, and the 7 that didn't decompose (1 with graphite)."], "members": [{"member": "CoSi(100)", "note": "Any metal from the precursor by itself grows at this compound face's rates, though it would soon cover the face, so such growth may be false. The precursor's carbon has no sink in the model's main runs, so any that stays shuts the face, and limits the growth by assumption. A lack of deposition by the precursor alone, or a window's upper end, is therefore no sign that it's stable. In the other limit, if its carbon can also become graphite with no barrier, which may be too easy, the precursor alone first goes on depositing at 125 °C in rev-vdW-DF2. Only bare C atoms and chains become graphite, so any other fragments can jam the face, and delay that by over 100 K.", "rev-vdW-DF2": 0.0, "r²SCAN+rVV10": 0.0, "optB88-vdW": 0.0, "RPBE": 0.0}, {"member": "CoSi₂(110)", "note": "With shared crowding, 150 K. Any metal from the precursor by itself grows at this compound face's rates, though it would soon cover the face, so such growth may be false. The precursor's carbon has no sink in the model's main runs, so any that stays shuts the face, and limits the growth by assumption. A lack of deposition by the precursor alone, or a window's upper end, is therefore no sign that it's stable. In the other limit, if its carbon can also become graphite with no barrier, which may be too easy, the precursor alone first goes on depositing at 225 °C in rev-vdW-DF2. Only bare C atoms and chains become graphite, so any other fragments can jam the face, and delay that by over 100 K. Growth counts as self-limited at 200 °C in rev-vdW-DF2, though it's unlimited at a lower temperature. Only thresholds tell the two apart, so it may still rise in step with the dose. In rev-vdW-DF2 at 100 to 400 °C a dose converts or removes nearly all of the main solid in the one layer within reach, so with a deeper reach it might go on.", "rev-vdW-DF2": 0.0, "r²SCAN+rVV10": 0.0, "optB88-vdW": 0.0, "RPBE": 300.0}, {"member": "CoSi₂(111)", "note": "Any metal from the precursor by itself grows at this compound face's rates, though it would soon cover the face, so such growth may be false. The precursor's carbon has no sink in the model's main runs, so any that stays shuts the face, and limits the growth by assumption. A lack of deposition by the precursor alone, or a window's upper end, is therefore no sign that it's stable. In the other limit, if its carbon can also become graphite with no barrier, which may be too easy, the precursor alone first goes on depositing at 275 °C in rev-vdW-DF2. Only bare C atoms and chains become graphite, so any other fragments can jam the face, and delay that by over 100 K. In rev-vdW-DF2 at 375 °C a dose converts or removes nearly all of the main solid in the one layer within reach, so with a deeper reach it might go on.", "rev-vdW-DF2": 0.0, "r²SCAN+rVV10": 0.0, "optB88-vdW": 0.0}]}]}